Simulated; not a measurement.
{"material": "amorphous Si₅₀Mg₃₁Ti₁₀Y₉ oxynitride with 32% N", "family": "silicate, aluminate and oxynitride glasses", "design": {"Al": 0, "Mg": 31, "Sr": 0, "La": 0, "Y": 9, "Sc": 0, "Ta": 0, "Ti": 10, "nitrogen": 32}, "nominal_atomic_percent": {"Si": 20.68, "Mg": 12.82, "Ti": 4.13, "Y": 3.72, "O": 39.88, "N": 18.77}, "method": "One small cell of this glass, which a learned potential quenched from the melt. r²SCAN in the DFT code relaxed the atoms without spin, in a cell whose volume the potential had set, and HSE06 was run on the result. A gap lies between a cell's highest filled and lowest empty levels at Γ, so tail and defect states count. The formation energy is from the elements' crystals and O₂ and N₂ molecules, with no correction. The quench is many orders of magnitude faster than any real melt's, and the glass has no hydrogen or pores, so a deposited film may be denser or lighter. This composition may crystallise, unmix or lose nitrogen when it is really melted.", "check_against_measurements": "None of these values has been checked against measurements.", "atoms_in_the_cell": {"Mg": 11, "N": 15, "O": 31, "Si": 16, "Ti": 3, "Y": 3}, "shows_crystalline_order": false, "formation_energy_ev_per_atom": -2.382, "r2scan_gap_ev": 2.599, "hse06_gap_ev": 3.687, "relaxation": {"converged": true, "steps": 6, "energy_change_ev": -0.134, "largest_force_left_ev_per_angstrom": 0.033}, "structure_from_the_learned_potential": {"cubic_cell_side_angstrom": 9.921, "positions_angstrom": {"Mg": [[5.826, 2.948, 8.391], [4.834, 8.912, 8.36], [1.679, 2.717, 3.278], [7.293, 0.567, 2.866], [8.267, 4.336, 9.219], [5.799, 8.303, 1.418], [8.482, 4.627, 2.453], [0.363, 6.326, 4.243], [4.214, 6.808, 3.768], [1.918, 8.52, 2.818], [3.682, 9.385, 5.959]], "N": [[4.076, 1.58, 4.587], [7.783, 6.144, 8.416], [2.947, 8.219, 7.689], [7.24, 1.198, 0.963], [2.373, 5.456, 6.741], [4.865, 1.201, 9.216], [5.113, 0.207, 2.157], [8.054, 2.373, 8.621], [7.789, 9.013, 4.386], [6.07, 4.632, 9.75], [0.185, 1.818, 0.69], [2.876, 1.144, 7.172], [9.558, 4.96, 0.767], [9.292, 2.747, 6.034], [2.31, 0.859, 2.486]], "O": [[9.588, 5.771, 6.128], [5.649, 7.509, 9.527], [0.867, 8.925, 1.188], [2.292, 6.142, 0.161], [5.948, 7.355, 3.199], [0.411, 4.096, 8.298], [1.936, 3.096, 5.305], [4.954, 2.801, 1.528], [2.041, 4.05, 1.848], [8.092, 7.978, 6.645], [8.496, 6.338, 3.47], [2.253, 6.514, 2.895], [3.526, 8.866, 4.005], [4.176, 3.429, 6.61], [5.017, 5.793, 7.594], [0.241, 9.687, 6.034], [7.798, 8.257, 1.797], [6.67, 3.136, 6.552], [0.432, 8.242, 3.952], [9.621, 0.982, 3.811], [2.295, 0.464, 9.642], [9.772, 3.624, 3.577], [9.037, 9.695, 9.213], [4.289, 5.413, 1.826], [4.572, 5.353, 5.003], [0.29, 7.296, 8.157], [2.648, 3.024, 9.28], [7.608, 0.67, 6.52], [6.535, 4.459, 2.639], [7.472, 2.233, 3.976], [5.59, 8.941, 6.44]], "Si": [[4.002, 5.097, 6.502], [7.532, 7.617, 3.31], [7.968, 2.213, 6.953], [8.862, 6.726, 7.281], [7.139, 9.136, 6.038], [2.657, 5.535, 1.628], [1.357, 0.591, 1.102], [3.81, 0.477, 3.251], [8.555, 1.246, 9.826], [6.118, 6.077, 8.821], [5.509, 4.341, 1.393], [9.029, 2.435, 4.398], [3.225, 1.591, 8.823], [3.191, 2.233, 5.917], [5.549, 1.343, 0.915], [9.536, 9.444, 4.605]], "Ti": [[0.72, 4.16, 6.553], [0.894, 3.646, 0.263], [2.205, 6.673, 8.199]], "Y": [[5.703, 3.364, 4.554], [1.003, 9.566, 7.922], [9.287, 7.459, 0.4]]}}, "structure_relaxed_by_dft": {"cubic_cell_side_angstrom": 9.921, "positions_angstrom": {"Mg": [[5.825, 2.948, 8.368], [4.851, 8.984, 8.376], [1.679, 2.705, 3.281], [7.284, 0.587, 2.885], [8.242, 4.328, 9.222], [5.849, 8.321, 1.397], [8.473, 4.616, 2.455], [0.336, 6.34, 4.282], [4.225, 6.781, 3.728], [1.902, 8.528, 2.83], [3.702, 9.367, 5.954]], "N": [[4.097, 1.565, 4.592], [7.794, 6.151, 8.439], [2.967, 8.21, 7.688], [7.239, 1.198, 0.986], [2.364, 5.442, 6.762], [4.879, 1.213, 9.22], [5.109, 0.207, 2.157], [8.03, 2.362, 8.628], [7.782, 9.018, 4.381], [6.072, 4.634, 9.75], [0.188, 1.809, 0.669], [2.89, 1.141, 7.177], [9.545, 4.937, 0.752], [9.303, 2.743, 6.044], [2.29, 0.845, 2.507]], "O": [[9.559, 5.771, 6.138], [5.635, 7.522, 9.513], [0.9, 8.915, 1.171], [2.306, 6.154, 0.167], [5.949, 7.363, 3.175], [0.372, 4.046, 8.273], [1.949, 3.078, 5.293], [4.948, 2.808, 1.532], [2.046, 4.043, 1.84], [8.094, 7.989, 6.651], [8.479, 6.32, 3.497], [2.243, 6.506, 2.892], [3.519, 8.853, 3.998], [4.191, 3.424, 6.602], [5.003, 5.791, 7.59], [0.261, 9.704, 6.011], [7.822, 8.243, 1.804], [6.687, 3.15, 6.55], [0.405, 8.24, 3.936], [9.617, 0.982, 3.799], [2.327, 0.464, 9.648], [9.774, 3.608, 3.564], [9.029, 9.683, 9.223], [4.289, 5.421, 1.845], [4.563, 5.353, 4.995], [0.298, 7.313, 8.142], [2.646, 3.037, 9.28], [7.591, 0.676, 6.523], [6.536, 4.453, 2.636], [7.476, 2.249, 3.991], [5.591, 8.934, 6.447]], "Si": [[3.99, 5.093, 6.494], [7.532, 7.611, 3.308], [7.969, 2.211, 6.964], [8.852, 6.736, 7.292], [7.138, 9.14, 6.032], [2.659, 5.526, 1.623], [1.378, 0.591, 1.091], [3.806, 0.473, 3.253], [8.541, 1.24, 9.834], [6.109, 6.082, 8.819], [5.505, 4.344, 1.392], [9.036, 2.432, 4.403], [3.235, 1.61, 8.834], [3.203, 2.226, 5.916], [5.547, 1.356, 0.922], [9.53, 9.458, 4.599]], "Ti": [[0.7, 4.136, 6.577], [0.883, 3.634, 0.268], [2.204, 6.686, 8.19]], "Y": [[5.709, 3.365, 4.56], [1.011, 9.601, 7.916], [9.3, 7.483, 0.377]]}}, "run_times": ["a learned potential's quench at 7 K/ps in LAMMPS, 4 melts to a run, 4 runs (399 to 401 atoms): 3,083 to 6,578 s each on 4 vCPUs (AMD EPYC).", "a learned potential's quench of 6 small cells in LAMMPS (80 atoms): 399 s on 4 vCPUs (AMD EPYC).", "r²SCAN relaxation, 6 runs (79 to 80 atoms): 25 to 108 s each on 16 vCPUs (Intel Xeon).", "r²SCAN single point, 6 runs (79 to 80 atoms): 6 to 28 s each on 16 vCPUs (Intel Xeon).", "HSE06 single point, 6 runs (79 to 80 atoms): 18 to 34 s each on 16 vCPUs (Intel Xeon)."]}